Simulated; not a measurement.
{"series": "Single impacts of He at 25 eV on Si(100), along the normal, aimed at a point 0.1 Å from the highest atom of the first element in the host's formula", "what_changes": "the surface's ending or coverage, and with it the atoms at the aim", "about": "These values are gathered from the members' own records, and the series may have further members that aren't given here. A pair of members is compared in the methods that have both. The methods disagree on it if two put it in opposite orders, each by more than any stated margin, and it's otherwise too close to tell if one is within that margin. Signs are counted likewise. A percentage is null where the mean size is within the margin. Agreement between methods doesn't show that they're right.", "quantities": [{"quantity": "the share of its energy that the projectile takes away, in %", "methods_and_checks": ["Each value is from one trajectory of a neutral atom into a slab at rest, by Born–Oppenheimer dynamics in VASP in the functional that is named. It hasn't been checked against measurements. The periodic cells are small, which can change what leaves and the damage. Such cells were tested against much larger ones with Ar, on a learned potential. Where either cell lost an atom off its top, both lost as many in about 70%. The counts of broken bonds differed by 28% of their mean. Bonds are judged by distance."], "members": [{"member": "Si(100)-(2×1), with one Br on each dimer atom", "note": "In r²SCAN: The He goes right through the slab, and keeps 16.89 eV (67.6% of its energy). Nothing else leaves within 166 fs. The impact reaches the slab's back, so the slab wasn't relaxed. Its own record lists a doubt."}, {"member": "Si(100)-(2×1), with one Cl on each dimer atom", "note": "In r²SCAN: The He is reflected, and keeps 9.60 eV (38.4% of its energy). Nothing else leaves within 541 fs. Once relaxed, atoms of the slab that have moved by over 1 Å: 1 Si and 1 Cl (the deepest began level with the host's top). The furthest move is 2.92 Å. Bonds between its remaining atoms that are broken: 2 Si–Si. New ones: none.", "r²SCAN": 38.4}, {"member": "Si(100)-(2×1), with one F on each dimer atom", "note": "In r²SCAN: The He is reflected, and keeps 8.89 eV (35.6% of its energy). Nothing else leaves within 517 fs. No bond is left broken or new. Its own record lists a doubt.", "r²SCAN": 35.6}, {"member": "Si(100)-(2×1), with one H on each dimer atom", "note": "In r²SCAN: The He is reflected, and keeps 11.35 eV (45.4% of its energy). Knocked off the top: H. Once relaxed, atoms of the slab that have moved by over 1 Å: 1 H (it began 1.4 Å above the host's top), of which 1 took a like atom's place. The furthest move is 3.42 Å. Bonds between its remaining atoms that are broken: 1 Si–H. New ones: 1 Si–H (1.49 Å). Its own record lists a doubt.", "r²SCAN": 45.4}, {"member": "bare Si(100), with buckled dimers (p(2×2))", "note": "In r²SCAN: The He is reflected, and keeps 13.57 eV (54.3% of its energy). Nothing else leaves within 521 fs. Once relaxed, the slab's remaining atoms are within 1 Å of their places, and no bond between them is broken or new. Its own record lists a doubt.", "r²SCAN": 54.3}, {"member": "bare Si(100), with buckled dimers (p(2×2)), after adding 13.5 F per nm²", "note": "In r²SCAN: The He is reflected, and keeps 16.40 eV (65.6% of its energy). Nothing else leaves within 202 fs. No bond is left broken or new. Its own record lists a doubt.", "r²SCAN": 65.6, "PBEsol": 65.4, "RPBE": 65.6}]}, {"quantity": "the projectile's greatest depth beneath the top layer of Si atoms, in Å", "methods_and_checks": ["Each value is from one trajectory of a neutral atom into a slab at rest, by Born–Oppenheimer dynamics in VASP in the functional that is named. It hasn't been checked against measurements. That layer's height is the one above which the slab at rest has about one such atom per 30 Å²."], "members": [{"member": "Si(100)-(2×1), with one Br on each dimer atom", "note": "It goes right through the slab. Its highest Si, which is bonded to 3 Si and 1 Br, lies 0.0 Å above that layer, and its highest atom of any kind 2.1 Å. Its own record lists a doubt."}, {"member": "Si(100)-(2×1), with one Cl on each dimer atom", "note": "Its highest Si, which is bonded to 3 Si and 1 Cl, lies 0.0 Å above that layer, and its highest atom of any kind 1.9 Å.", "r²SCAN": 0.15}, {"member": "Si(100)-(2×1), with one F on each dimer atom", "note": "Its highest Si, which is bonded to 3 Si and 1 F, lies 0.0 Å above that layer, and its highest atom of any kind 1.5 Å. Its own record lists a doubt.", "r²SCAN": -0.7}, {"member": "Si(100)-(2×1), with one H on each dimer atom", "note": "Its highest Si, which is bonded to 3 Si and 1 H, lies 0.0 Å above that layer, and its highest atom of any kind 1.4 Å. Its own record lists a doubt.", "r²SCAN": -0.77}, {"member": "bare Si(100), with buckled dimers (p(2×2))", "note": "Its highest Si, which is bonded to 3 Si, lies 0.0 Å above that layer, and its highest atom of any kind 0.0 Å. Its own record lists a doubt.", "r²SCAN": -0.73}, {"member": "bare Si(100), with buckled dimers (p(2×2)), after adding 13.5 F per nm²", "note": "Its highest Si, which is bonded to 2 Si and 2 F, lies 0.2 Å above that layer, and its highest atom of any kind 1.2 Å. Its own record lists a doubt.", "r²SCAN": -0.99, "PBEsol": -1.08, "RPBE": -1.07}]}, {"quantity": "the greatest kinetic energy of any of the slab's atoms, in eV", "methods_and_checks": ["Each value is from one trajectory of a neutral atom into a slab at rest, by Born–Oppenheimer dynamics in VASP in the functional that is named. It hasn't been checked against measurements."], "members": [{"member": "Si(100)-(2×1), with one Br on each dimer atom", "note": "Its own record lists a doubt.", "r²SCAN": 1.68}, {"member": "Si(100)-(2×1), with one Cl on each dimer atom", "r²SCAN": 5.63}, {"member": "Si(100)-(2×1), with one F on each dimer atom", "note": "Its own record lists a doubt.", "r²SCAN": 5.5}, {"member": "Si(100)-(2×1), with one H on each dimer atom", "note": "Its own record lists a doubt.", "r²SCAN": 6.85}, {"member": "bare Si(100), with buckled dimers (p(2×2))", "note": "Its own record lists a doubt.", "r²SCAN": 10.79}, {"member": "bare Si(100), with buckled dimers (p(2×2)), after adding 13.5 F per nm²", "note": "Its own record lists a doubt.", "r²SCAN": 6.99, "PBEsol": 7.0, "RPBE": 6.93}]}, {"quantity": "the potential energy at the step with the greatest force on the projectile, in eV", "methods_and_checks": ["Single points in VASP on structures from one r²SCAN trajectory for each member, counted from the slab at rest and the projectile far away. All the methods share those structures, and what an impact leaves is partly chance, so their agreement doesn't make a jump between members a trend. No such energy has been checked against a measurement."], "members": [{"member": "Si(100)-(2×1), with one Br on each dimer atom", "note": "Its own record lists a doubt.", "r²SCAN": 14.27, "r²SCAN+rVV10": 14.21, "PBEsol": 13.58, "RPBE": 14.25}, {"member": "Si(100)-(2×1), with one Cl on each dimer atom", "r²SCAN": 17.25, "r²SCAN+rVV10": 17.2, "PBEsol": 16.91, "RPBE": 17.62}, {"member": "Si(100)-(2×1), with one F on each dimer atom", "note": "Its own record lists a doubt.", "r²SCAN": 13.35, "r²SCAN+rVV10": 13.31, "PBEsol": 12.66, "RPBE": 13.29}, {"member": "Si(100)-(2×1), with one H on each dimer atom", "note": "Its own record lists a doubt.", "r²SCAN": 12.51, "r²SCAN+rVV10": 12.47, "PBEsol": 12.29, "RPBE": 12.86}, {"member": "bare Si(100), with buckled dimers (p(2×2))", "note": "Its own record lists a doubt.", "r²SCAN": 21.12, "r²SCAN+rVV10": 21.08, "PBEsol": 20.93, "RPBE": 21.61}, {"member": "bare Si(100), with buckled dimers (p(2×2)), after adding 13.5 F per nm²", "note": "Its own record lists a doubt.", "r²SCAN": 21.72, "r²SCAN+rVV10": 21.7, "PBEsol": 21.71, "RPBE": 22.38}], "agreement": {"margin": 0.2, "all methods": {"on_each_member's_sign": {"agree": 6, "disagree": 0}, "on_each_pair's_order": {"agree": 15, "disagree": 0}}, "r²SCAN+rVV10 against r²SCAN": {"on_each_member's_sign": {"agree": 6, "disagree": 0}, "on_each_pair's_order": {"agree": 15, "disagree": 0}, "mean_difference": -0.0417, "mean_absolute_difference_as_percent_of_the_mean_size": 0.2, "mean_absolute_difference_in_changes_between_members_as_percent_of_their_mean_size": 0.3}, "PBEsol against r²SCAN": {"on_each_member's_sign": {"agree": 6, "disagree": 0}, "on_each_pair's_order": {"agree": 15, "disagree": 0}, "mean_difference": -0.357, "mean_absolute_difference_as_percent_of_the_mean_size": 2.1, "mean_absolute_difference_in_changes_between_members_as_percent_of_their_mean_size": 6.9}, "RPBE against r²SCAN": {"on_each_member's_sign": {"agree": 6, "disagree": 0}, "on_each_pair's_order": {"agree": 15, "disagree": 0}, "mean_difference": 0.298, "mean_absolute_difference_as_percent_of_the_mean_size": 1.9, "mean_absolute_difference_in_changes_between_members_as_percent_of_their_mean_size": 7.1}}}, {"quantity": "the lasting energy of the relaxed slab and of all that left it, in eV", "methods_and_checks": ["Single points in VASP on structures from one r²SCAN trajectory for each member, counted from the slab at rest and the projectile far away. All the methods share those structures, and what an impact leaves is partly chance, so their agreement doesn't make a jump between members a trend. No such energy has been checked against a measurement. The periodic cells are small, which can change what leaves and the damage. Such cells were tested against much larger ones with Ar, on a learned potential. Where either cell lost an atom off its top, both lost as many in about 70%. The counts of broken bonds differed by 28% of their mean. Bonds are judged by distance."], "members": [{"member": "Si(100)-(2×1), with one Br on each dimer atom", "note": "The impact reaches the slab's back, so the slab wasn't relaxed. Its own record lists a doubt."}, {"member": "Si(100)-(2×1), with one Cl on each dimer atom", "note": "One k-point couples the damage to its periodic images, so each method's value includes +0.26 eV, by which a shifted 2×2 mesh changes r²SCAN's on the same structures.", "r²SCAN": 3.91, "r²SCAN+rVV10": 3.86, "PBEsol": 3.59, "RPBE": 3.62}, {"member": "Si(100)-(2×1), with one F on each dimer atom", "note": "No bond is left broken or new. Its own record lists a doubt."}, {"member": "Si(100)-(2×1), with one H on each dimer atom", "note": "One k-point couples the damage to its periodic images, so each method's value includes +0.02 eV, by which a shifted 2×2 mesh changes r²SCAN's on the same structures. Its own record lists a doubt.", "r²SCAN": 3.49, "r²SCAN+rVV10": 3.5, "PBEsol": 3.49, "RPBE": 3.42}, {"member": "bare Si(100), with buckled dimers (p(2×2))", "note": "One k-point couples the damage to its periodic images, so each method's value includes +0.23 eV, by which a shifted 2×2 mesh changes r²SCAN's on the same structures. Its own record lists a doubt.", "r²SCAN": 0.24, "r²SCAN+rVV10": 0.22, "PBEsol": 0.1, "RPBE": 0.38}, {"member": "bare Si(100), with buckled dimers (p(2×2)), after adding 13.5 F per nm²", "note": "No bond is left broken or new. Its own record lists a doubt."}], "agreement": {"margin": 0.3, "all methods": {"on_each_member's_sign": {"agree": 2, "disagree": 0, "too_close_to_tell": 1}, "on_each_pair's_order": {"agree": 2, "disagree": 0, "too_close_to_tell": 1}}, "r²SCAN+rVV10 against r²SCAN": {"on_each_member's_sign": {"agree": 2, "disagree": 0, "too_close_to_tell": 1}, "on_each_pair's_order": {"agree": 3, "disagree": 0}, "mean_difference": -0.02, "mean_absolute_difference_as_percent_of_the_mean_size": 1.0, "mean_absolute_difference_in_changes_between_members_as_percent_of_their_mean_size": 1.6}, "PBEsol against r²SCAN": {"on_each_member's_sign": {"agree": 2, "disagree": 0, "too_close_to_tell": 1}, "on_each_pair's_order": {"agree": 2, "disagree": 0, "too_close_to_tell": 1}, "mean_difference": -0.153, "mean_absolute_difference_as_percent_of_the_mean_size": 6.0, "mean_absolute_difference_in_changes_between_members_as_percent_of_their_mean_size": 8.7}, "RPBE against r²SCAN": {"on_each_member's_sign": {"agree": 2, "disagree": 0, "too_close_to_tell": 1}, "on_each_pair's_order": {"agree": 2, "disagree": 0, "too_close_to_tell": 1}, "mean_difference": -0.0733, "mean_absolute_difference_as_percent_of_the_mean_size": 6.5, "mean_absolute_difference_in_changes_between_members_as_percent_of_their_mean_size": 11.7}}}]}